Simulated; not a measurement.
{"series": "The (100) films of PtAl (B20) with both faces ending in Al and Pt that, as cut, lies 0.92 Å above the next layer, of Al and Pt, with Cl on the upper face", "what_changes": "the thickness", "about": "These values are gathered from the members' own records, and the series may have further members that aren't given here. A pair of members is compared in the methods that have both. The methods disagree on it if two put it in opposite orders, each by more than any stated margin, and it's otherwise too close to tell if one is within that margin. Signs are counted likewise. A percentage is null where the mean size is within the margin. Agreement between methods doesn't show that they're right.", "quantities": [{"quantity": "the ballistic conductance per area along [010], in 1/(fΩ m²)", "methods_and_checks": ["Plane-wave DFT in VASP, for perfect, free-standing cuts through the crystal, relaxed in r²SCAN, and scaled to each other method's lattice. The cover has one atom in each repeat of the bare film, or 4.2 per nm². It's perfectly ordered, so it changes the bands but scatters nothing. Its atoms lie 4.9 Å apart, in rows that are 4.9 Å apart and run at 0° to [010] and 90° to [001]. PBEsol+SOC has spin–orbit coupling. Sizes are nominal. The ballistic conductance counts the open channels at 300 K, and isn't a resistivity. It hasn't been checked against measurements."], "members": [{"member": "0.73 nm, of Al6Pt6Cl", "r²SCAN": 0.379, "PBEsol": 0.377, "RPBE": 0.388, "PBEsol+SOC": 0.364}, {"member": "1.22 nm, of Al10Pt10Cl", "r²SCAN": 0.267, "PBEsol": 0.266, "RPBE": 0.261, "PBEsol+SOC": 0.253}], "agreement": {"margin": 0.006, "all methods": {"on_each_member's_sign": {"agree": 2, "disagree": 0}, "on_each_pair's_order": {"agree": 1, "disagree": 0}}, "PBEsol against r²SCAN": {"on_each_member's_sign": {"agree": 2, "disagree": 0}, "on_each_pair's_order": {"agree": 1, "disagree": 0}, "mean_difference": -0.0015, "mean_absolute_difference_as_percent_of_the_mean_size": 0.5, "mean_absolute_difference_in_changes_between_members_as_percent_of_their_mean_size": 0.9}, "RPBE against r²SCAN": {"on_each_member's_sign": {"agree": 2, "disagree": 0}, "on_each_pair's_order": {"agree": 1, "disagree": 0}, "mean_difference": 0.0015, "mean_absolute_difference_as_percent_of_the_mean_size": 2.3, "mean_absolute_difference_in_changes_between_members_as_percent_of_their_mean_size": 13.4}, "PBEsol+SOC against r²SCAN": {"on_each_member's_sign": {"agree": 2, "disagree": 0}, "on_each_pair's_order": {"agree": 1, "disagree": 0}, "mean_difference": -0.0145, "mean_absolute_difference_as_percent_of_the_mean_size": 4.5, "mean_absolute_difference_in_changes_between_members_as_percent_of_their_mean_size": 0.9}}}, {"quantity": "the ballistic conductance per area along [001], in 1/(fΩ m²)", "methods_and_checks": ["Plane-wave DFT in VASP, for perfect, free-standing cuts through the crystal, relaxed in r²SCAN, and scaled to each other method's lattice. The cover has one atom in each repeat of the bare film, or 4.2 per nm². It's perfectly ordered, so it changes the bands but scatters nothing. Its atoms lie 4.9 Å apart, in rows that are 4.9 Å apart and run at 0° to [010] and 90° to [001]. PBEsol+SOC has spin–orbit coupling. Sizes are nominal. The ballistic conductance counts the open channels at 300 K, and isn't a resistivity. It hasn't been checked against measurements."], "members": [{"member": "0.73 nm, of Al6Pt6Cl", "r²SCAN": 0.368, "PBEsol": 0.368, "RPBE": 0.375, "PBEsol+SOC": 0.334}, {"member": "1.22 nm, of Al10Pt10Cl", "r²SCAN": 0.258, "PBEsol": 0.258, "RPBE": 0.256, "PBEsol+SOC": 0.236}], "agreement": {"margin": 0.006, "all methods": {"on_each_member's_sign": {"agree": 2, "disagree": 0}, "on_each_pair's_order": {"agree": 1, "disagree": 0}}, "PBEsol against r²SCAN": {"on_each_member's_sign": {"agree": 2, "disagree": 0}, "on_each_pair's_order": {"agree": 1, "disagree": 0}, "mean_difference": 0.0, "mean_absolute_difference_as_percent_of_the_mean_size": 0.0, "mean_absolute_difference_in_changes_between_members_as_percent_of_their_mean_size": 0.0}, "RPBE against r²SCAN": {"on_each_member's_sign": {"agree": 2, "disagree": 0}, "on_each_pair's_order": {"agree": 1, "disagree": 0}, "mean_difference": 0.0025, "mean_absolute_difference_as_percent_of_the_mean_size": 1.4, "mean_absolute_difference_in_changes_between_members_as_percent_of_their_mean_size": 8.2}, "PBEsol+SOC against r²SCAN": {"on_each_member's_sign": {"agree": 2, "disagree": 0}, "on_each_pair's_order": {"agree": 1, "disagree": 0}, "mean_difference": -0.028, "mean_absolute_difference_as_percent_of_the_mean_size": 8.9, "mean_absolute_difference_in_changes_between_members_as_percent_of_their_mean_size": 10.9}}}, {"quantity": "the adsorption energy over half a molecule, in eV", "methods_and_checks": ["Plane-wave DFT in VASP, for perfect, free-standing cuts through the crystal, relaxed in r²SCAN, and scaled to each other method's lattice. The cover has one atom in each repeat of the bare film, or 4.2 per nm². It's perfectly ordered, so it changes the bands but scatters nothing. Its atoms lie 4.9 Å apart, in rows that are 4.9 Å apart and run at 0° to [010] and 90° to [001]. PBEsol+SOC has spin–orbit coupling. Sizes are nominal. The ballistic conductance counts the open channels at 300 K, and isn't a resistivity. It hasn't been checked against measurements."], "members": [{"member": "0.73 nm, of Al6Pt6Cl", "r²SCAN": -2.18, "PBEsol": -2.03, "RPBE": -1.8}, {"member": "1.22 nm, of Al10Pt10Cl", "r²SCAN": -2.18, "PBEsol": -2.03, "RPBE": -1.8}], "agreement": {"margin": 0.03, "all methods": {"on_each_member's_sign": {"agree": 2, "disagree": 0}, "on_each_pair's_order": {"agree": 0, "disagree": 0, "too_close_to_tell": 1}}, "PBEsol against r²SCAN": {"on_each_member's_sign": {"agree": 2, "disagree": 0}, "on_each_pair's_order": {"agree": 0, "disagree": 0, "too_close_to_tell": 1}, "mean_difference": 0.15, "mean_absolute_difference_as_percent_of_the_mean_size": 6.9, "mean_absolute_difference_in_changes_between_members_as_percent_of_their_mean_size": null}, "RPBE against r²SCAN": {"on_each_member's_sign": {"agree": 2, "disagree": 0}, "on_each_pair's_order": {"agree": 0, "disagree": 0, "too_close_to_tell": 1}, "mean_difference": 0.38, "mean_absolute_difference_as_percent_of_the_mean_size": 17.4, "mean_absolute_difference_in_changes_between_members_as_percent_of_their_mean_size": null}}}]}